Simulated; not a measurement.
{"material": "Im-3m Na(111) on P3₁21 Se(10-10)", "family": "metals on semiconductors and insulators", "design": {"substrate": "Se", "film": "Na", "fit": 1}, "method": "Our DFT code. r²SCAN+rVV10 with PAW at 480 eV and a dipole correction, on two stoichiometric slabs that meet at one interface, in vacuum. A metal's slab is about 12 Å thick, and another's about 18 to 22 Å, or less in the densest crystals. The learned potential PET-MAD, with D3, thins the strained film, relaxes each slab's far face, and searches the placings of a few stored endings. It moves a magnetic metal, and some other magnets, only as a whole, and those thin as a usual metal does. For up to three pairs of endings, DFT then relaxes up to 6 Å on each side of the interface, with the rest of the film rigid, and the same atoms of each slab alone. The values are those of the pair with the highest work of separation less the cost of its two cuts, which is the potential's less what the bare slabs gain in DFT. Band edges are the unstrained bulk crystals' in HSE06, plus spin–orbit shifts from r²SCAN in VASP where an element is as heavy as Cu (in a magnet, only with Se, Br, Te or I). They are lined up by the atoms' potentials in each slab's middle, and followed to the interface along any field there. Where a metal's carriers enter r²SCAN's own bands, they are read just behind the relaxed atoms. The crystals were relaxed once beforehand in VASP's r²SCAN+rVV10, and PET-MAD ranked their faces.", "check_against_measurements": {"summary": "The barriers were compared with published measurements on 249 pairs, whatever face was measured and with a pair's two barriers related by its measured gap, and were 0.45 eV off for electrons and 0.53 for holes (root mean square), with the largest misses on wide gaps. Their differences between two substrates under one metal beat predicting none, though for electrons only narrowly without the gaps of over 5 eV, but those between two metals on one substrate didn't: they were 0.44 eV off against 0.38, though 70% of those measured at 0.2 eV or more had the right sign. The works were compared with those of 62 pairs, mostly from liquid drops on ceramics or glass and then raised by 28% (the median by which the solid metals' calculated surface energies exceed their liquids' measured surface tensions), and were 0.76 J/m² too high on average, most of all on nitrides, SiC and diamond, and their differences were worse than predicting none (1.04 against 0.54 J/m²). The dipole is unchecked. Where two metals' barriers were calculated to differ by 0.65 eV or more, the measured difference was typically a third of that, so a ranking of metals is the calculation's, and may not hold in real contacts. The 25 electron barriers that were calculated at 0.6 eV or less, with 1.5 eV or more for holes, were 0.5 eV too low on average. About a fifth of the library was added after this comparison: most of its magnets, ordered alloys and semimetals, every crystal of over 24 atoms, and those with Pr, Nd or a noble gas. Eleven electron barriers with those metals, seven of them Cr's, were then 0.77 eV off, or 0.43 without Cr on BN, which was 2.2 eV too low. Three more were stopped unfinished.", "properties": {"electron barrier": {"bar": "missed, with an error in a change of substrate of 0.63 eV, against a bar of 0.40 and 1.31 for predicting no change", "least_change_taken_as_resolved": "0.65 eV"}, "hole barrier": {"bar": "missed, with an error in a change of substrate of 0.80 eV, against a bar of 0.40 and 1.71 for predicting no change", "least_change_taken_as_resolved": "0.8 eV"}}, "failed": {"a barrier's change between two metals on one substrate": "an error of 0.44 eV, against a bar of 0.40 and 0.38 for predicting no change", "work of separation": "an error in a change of 1.04 J/m², against a bar of 0.45 and 0.54 for predicting no change"}}, "known_limit": "Against measurements of liquid metals on crystals with a gap, this method's works of separation did worse than predicting no change. They are those of ideal, clean faces, and can be many times the measured ones, above all on diamond, SiC and nitrides.", "no_result": "In the learned potential PET-MAD the two crystals' atoms mix at once, so the search found no abrupt interface.", "run_times": ["r²SCAN+rVV10 potentials and edges of a bulk crystal in our DFT code (3 atoms): 14 s on 16 vCPUs (Intel Xeon).", "HSE06 band edges of a bulk crystal in our DFT code (3 atoms): 12 s on 16 vCPUs (AMD EPYC)."]}